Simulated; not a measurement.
{"material": "Pm-3m CuAu₃(100) on P4₂/mnm TiO₂(100)", "family": "metals on semiconductors and insulators", "design": {"substrate": "TiO2", "film": "CuAu3", "fit": 1}, "method": "One abrupt interface between two stoichiometric slabs in vacuum, at 0 K, with the film strained to the substrate. Indices are on the axes of each space group's standard setting. Each crystal was relaxed beforehand in r²SCAN+rVV10 in VASP. The learned potential PET-MAD ranked its faces and endings, and with D3 chose the arrangement, and but for magnetic metals and some other magnets set the film's thinning and inner displacements and each slab's far face, which DFT holds as they are. r²SCAN+rVV10 in our DFT code (PAW, 480 eV, dipole correction) relaxed up to 6 Å on each side of the interface, and the same atoms of each slab alone, for up to three pairs of endings. The values are those of the pair with the highest work of separation less the cost of its two cuts, which is the potential's less what the bare slabs gain in DFT. Band edges are those of the unstrained bulk crystals in HSE06, plus any spin–orbit shift from r²SCAN in VASP, lined up by the atoms' potentials in each slab's middle, and followed to the interface along any field there.", "check_against_measurements": {"summary": "The barriers were compared with published measurements on 249 pairs, whatever face was measured and with a pair's two barriers related by its measured gap, and were 0.45 eV off for electrons and 0.53 for holes (root mean square), with the largest misses on wide gaps. Their differences between two substrates under one metal beat predicting none, though for electrons only narrowly without the gaps of over 5 eV, but those between two metals on one substrate didn't: they were 0.44 eV off against 0.38, though 70% of those measured at 0.2 eV or more had the right sign. The works were compared with those of 62 pairs, mostly from liquid drops on ceramics or glass and then raised by 28% (the median by which the solid metals' calculated surface energies exceed their liquids' measured surface tensions), and were 0.76 J/m² too high on average, most of all on nitrides, SiC and diamond, and their differences were worse than predicting none (1.04 against 0.54 J/m²). The dipole is unchecked. Where two metals' barriers were calculated to differ by 0.65 eV or more, the measured difference was typically a third of that, so a ranking of metals is the calculation's, and may not hold in real contacts. The 25 electron barriers that were calculated at 0.6 eV or less, with 1.5 eV or more for holes, were 0.5 eV too low on average. About a fifth of the library was added after this comparison: most of its magnets, ordered alloys and semimetals, every crystal of over 24 atoms, and those with Pr, Nd or a noble gas. Eleven electron barriers with those metals, seven of them Cr's, were then 0.77 eV off, or 0.43 without Cr on BN, which was 2.2 eV too low. Three more were stopped unfinished.", "properties": {"electron barrier": {"bar": "missed, with an error in a change of substrate of 0.63 eV, against a bar of 0.40 and 1.31 for predicting no change", "least_change_taken_as_resolved": "0.65 eV"}, "hole barrier": {"bar": "missed, with an error in a change of substrate of 0.80 eV, against a bar of 0.40 and 1.71 for predicting no change", "least_change_taken_as_resolved": "0.8 eV"}}, "failed": {"a barrier's change between two metals on one substrate": "an error of 0.44 eV, against a bar of 0.40 and 0.38 for predicting no change", "work of separation": "an error in a change of 1.04 J/m², against a bar of 0.45 and 0.54 for predicting no change"}}, "known_limit": "Against measurements of liquid metals on crystals with a gap, this method's works of separation did worse than predicting no change. They are those of ideal, clean faces, and can be many times the measured ones, above all on diamond, SiC and nitrides.", "warnings": ["Nothing tests how far the two crystals would react in time, or whether this interface could be grown. Other faces, endings or oxygen contents can give very different values."], "caution": "Some of these results are doubtful; see the notes after them.", "substrate": {"formula": "TiO2", "space_group": "P4_2/mnm", "lattice_lengths_A": [4.587, 4.587, 2.957], "face": "(100)", "cells_in_the_ending": 1, "outer_planes_before_relaxing": "O, Ti at 0.9 Å, O at 1.8 Å, O at 2.3 Å", "on_the_relaxed_bare_face": "each element's outermost atom lies at a depth of 0.0 Å for O and 1.0 Å for Ti", "hse06_gap_eV": 3.37, "r2scan_rvv10_gap_without_spin_orbit_coupling_eV": 2.21, "spin_orbit_coupling_included": false, "bare_ionisation_energy_eV": 8.38, "bare_electron_affinity_eV": 5.0}, "film": {"formula": "CuAu3", "space_group": "Pm-3m", "lattice_lengths_A": [3.999, 3.999, 3.999], "face": "(100)", "cells_in_the_ending": 1, "outer_planes_before_relaxing": "CuAu, Au₂ at 2.0 Å", "on_the_relaxed_bare_face": "each element's outermost atom lies at a depth of 0.0 Å for Au and 0.2 Å for Cu", "note": "The lattice lengths are the unstrained crystal's, and the bare levels the strained film's.", "bare_work_function_eV": 4.95}, "fit": "5 cells of CuAu₃(100) on 6 of TiO₂(100), with [02-1] along [001], in 81.4 Å² and 204 atoms; the film is strained by +2.6% and −0.8% in the plane and −1.2% along its normal", "values": {"electron_barrier_eV": 0.46, "hole_barrier_eV": 2.91, "work_of_separation_J_per_m2": 0.77, "shortest_distance_across_A": 1.97, "interface_dipole_eV": -0.52}, "standard_errors": {"electron_barrier_eV": 0.2, "hole_barrier_eV": 0.2, "interface_dipole_eV": 0.2}, "definitions": {"electron_barrier_eV": "The substrate's conduction edge less the Fermi level.", "hole_barrier_eV": "The Fermi level less the substrate's valence edge.", "work_of_separation_J_per_m2": "The energy to part the interface into two relaxed slabs, with the film still strained.", "shortest_distance_across_A": "The shortest distance between an atom of the substrate and one of the film.", "interface_dipole_eV": "How far joining raises the film's levels against the substrate's, from where a common vacuum level puts them.", "standard_errors": "Rough allowances for tied endings, a field in a slab, charge in r²SCAN's bands or a semimetal's gap on the k-mesh. They aren't statistical, and leave out the method's own error."}, "search": ["the learned potential PET-MAD, with D3's dispersion, relaxed 32 placings of 2 pairs of endings, and has a work of separation of 0.98 J/m² for this one", "TiO₂ ends, before relaxing and in one cell of its face, in O, Ti at 0.9 Å, O at 1.8 Å, O at 2.3 Å", "CuAu₃ ends, before relaxing and in one cell of its face, in CuAu, Au₂ at 2.0 Å"], "other_endings": ["in the same DFT with CuAu₃ ending in Au₂, CuAu at 2.0 Å, which ranks 0.29 J/m² behind: electron barrier 0.46 eV, hole barrier 2.91 eV, dipole −0.40 eV and work of separation 0.48 J/m², with a bare work function of 5.07 eV for CuAu₃ and Au–O nearest across (its joined cell's furthest atom, of O, moved 0.33 Å; less sure, for charge in r²SCAN's own bands)"], "bonding": "shortest distance across 1.97 Å (Cu–O, the film's atom first); contacts within 1.17 times their covalent radii and 0.7 Å of both atoms' shortest: Cu–O 4.9 per nm² at 1.97–2.05 Å, Au–O 2.5 per nm² at 2.23–2.25 Å, Au–Ti 1.2 per nm² at 3.08 Å", "structure": {"cell_A": [[8.872, 0.0, 0.0], [0.0, 9.175, 0.0], [0.0, 0.0, 43.2]], "symbols": "O Ti O O Ti O O Ti O O Ti O O Ti O O Ti O O Ti O O Ti O O Ti O O Ti O O Ti O O Ti O O Ti O O Ti O O Ti O O Ti O O Ti O O Ti O O Ti O O Ti O O Ti O O Ti O O Ti O O Ti O O Ti O O Ti O O Ti O O Ti O O Ti O O Ti O O Ti O O Ti O O Ti O O Ti O O Ti O O Ti O O Ti O O Ti O O Ti O O Ti O O Ti O O Ti O O Ti O O Ti O O Ti O O Ti O O Ti O O Ti O Au Au Cu Au Au Au Cu Au Au Au Cu Au Au Au Cu Au Au Au Cu Au Au Au Cu Au Au Au Cu Au Au Au Cu Au Au Au Cu Au Au Au Cu Au Au Au Cu Au Au Au Cu Au Au Au Cu Au Au Au Cu Au Au Au Cu Au", "substrate_atoms": 144, "positions_from_the_learned_potential_A": [[8.87, 1.71, 6.79], [1.48, 2.21, 7.76], [0.0, 3.41, 8.54], [1.48, 1.0, 9.13], [8.86, 9.14, 10.0], [1.48, 3.74, 10.9], [0.0, 1.45, 11.41], [1.48, 2.29, 12.32], [0.0, 3.19, 13.21], [1.48, 0.9, 13.71], [0.0, 0.0, 14.61], [1.48, 3.69, 15.51], [0.0, 1.4, 16.01], [1.48, 2.29, 16.9], [0.0, 3.19, 17.8], [1.48, 0.9, 18.3], [0.0, 0.0, 19.2], [1.48, 3.74, 20.11], [8.85, 1.45, 20.61], [1.48, 2.27, 21.42], [8.86, 3.32, 22.34], [1.43, 1.1, 22.89], [8.8, 0.03, 23.73], [1.51, 3.7, 24.57], [8.87, 6.3, 6.79], [1.48, 6.8, 7.76], [0.0, 8.0, 8.54], [1.48, 5.59, 9.13], [8.86, 4.55, 10.0], [1.48, 8.33, 10.9], [0.0, 6.04, 11.41], [1.48, 6.88, 12.32], [0.0, 7.78, 13.21], [1.48, 5.49, 13.71], [0.0, 4.59, 14.61], [1.48, 8.28, 15.51], [0.0, 5.98, 16.01], [1.48, 6.88, 16.9], [0.0, 7.78, 17.8], [1.48, 5.49, 18.3], [0.0, 4.59, 19.2], [1.48, 8.32, 20.16], [0.01, 6.02, 20.68], [1.48, 6.9, 21.52], [0.0, 7.89, 22.47], [1.52, 5.7, 23.08], [0.07, 4.54, 23.67], [1.41, 8.98, 24.92], [2.96, 1.71, 6.79], [4.43, 2.21, 7.76], [2.96, 3.41, 8.54], [4.44, 1.0, 9.13], [2.95, 9.14, 10.0], [4.44, 3.74, 10.9], [2.96, 1.45, 11.41], [4.44, 2.29, 12.32], [2.96, 3.19, 13.21], [4.44, 0.9, 13.71], [2.96, 0.0, 14.61], [4.44, 3.69, 15.51], [2.96, 1.4, 16.01], [4.44, 2.29, 16.9], [2.96, 3.19, 17.8], [4.44, 0.9, 18.3], [2.96, 0.0, 19.2], [4.44, 3.74, 20.14], [2.98, 1.44, 20.62], [4.45, 2.32, 21.47], [2.97, 3.32, 22.34], [4.39, 1.14, 23.04], [2.92, 0.04, 23.71], [4.49, 3.82, 24.72], [2.96, 6.3, 6.79], [4.43, 6.8, 7.76], [2.96, 8.0, 8.54], [4.44, 5.59, 9.13], [2.95, 4.55, 10.0], [4.44, 8.33, 10.9], [2.96, 6.04, 11.41], [4.44, 6.88, 12.32], [2.96, 7.78, 13.21], [4.44, 5.49, 13.71], [2.96, 4.59, 14.61], [4.44, 8.28, 15.51], [2.96, 5.98, 16.01], [4.44, 6.88, 16.9], [2.96, 7.78, 17.8], [4.44, 5.49, 18.3], [2.96, 4.59, 19.2], [4.43, 8.31, 20.15], [2.95, 6.02, 20.69], [4.44, 6.87, 21.51], [2.93, 7.9, 22.45], [4.47, 5.68, 23.04], [3.01, 4.48, 23.72], [4.36, 8.47, 24.69], [5.91, 1.71, 6.79], [7.39, 2.21, 7.76], [5.92, 3.41, 8.54], [7.39, 1.0, 9.13], [5.91, 9.14, 10.0], [7.39, 3.74, 10.9], [5.92, 1.45, 11.41], [7.39, 2.29, 12.32], [5.91, 3.19, 13.21], [7.39, 0.9, 13.71], [5.91, 0.0, 14.61], [7.39, 3.69, 15.51], [5.91, 1.4, 16.01], [7.39, 2.29, 16.9], [5.91, 3.19, 17.8], [7.39, 0.9, 18.3], [5.91, 0.0, 19.2], [7.38, 3.74, 20.13], [5.91, 1.43, 20.65], [7.39, 2.31, 21.47], [5.93, 3.31, 22.41], [7.37, 1.12, 23.01], [5.86, 9.14, 23.72], [7.5, 4.0, 24.8], [5.91, 6.3, 6.79], [7.39, 6.8, 7.76], [5.92, 8.0, 8.54], [7.39, 5.59, 9.13], [5.91, 4.55, 10.0], [7.39, 8.33, 10.9], [5.92, 6.04, 11.41], [7.39, 6.88, 12.32], [5.91, 7.78, 13.21], [7.39, 5.49, 13.71], [5.91, 4.59, 14.61], [7.39, 8.28, 15.51], [5.91, 5.98, 16.01], [7.39, 6.88, 16.9], [5.91, 7.78, 17.8], [7.39, 5.49, 18.3], [5.91, 4.59, 19.2], [7.4, 8.32, 20.15], [5.91, 6.02, 20.67], [7.4, 6.87, 21.5], [5.91, 7.9, 22.41], [7.4, 5.69, 23.0], [5.96, 4.55, 23.77], [7.32, 8.59, 24.78], [3.95, 4.9, 36.41], [1.29, 5.82, 36.4], [3.06, 6.74, 34.5], [2.17, 3.99, 34.45], [3.94, 4.91, 32.49], [1.28, 5.82, 32.49], [3.09, 6.79, 30.54], [2.16, 3.87, 30.51], [3.94, 4.9, 28.57], [1.28, 5.81, 28.8], [3.18, 6.8, 26.78], [2.03, 4.46, 26.59], [5.72, 1.23, 36.41], [3.06, 2.15, 36.4], [4.83, 3.07, 34.5], [3.94, 0.32, 34.45], [5.72, 1.24, 32.49], [3.06, 2.15, 32.49], [4.82, 3.08, 30.51], [3.92, 0.36, 30.52], [5.72, 1.29, 28.61], [2.99, 2.19, 28.37], [4.8, 3.2, 26.59], [4.12, 0.58, 26.52], [0.4, 3.07, 36.41], [6.61, 3.99, 36.4], [8.38, 4.91, 34.5], [7.49, 2.15, 34.45], [0.39, 3.07, 32.49], [6.6, 3.99, 32.49], [8.35, 4.86, 30.53], [7.53, 2.14, 30.52], [0.36, 3.0, 28.38], [6.58, 3.97, 28.55], [8.09, 4.83, 26.58], [7.38, 1.96, 26.5], [2.17, 8.57, 36.41], [8.38, 0.32, 36.4], [1.28, 1.24, 34.5], [0.4, 7.66, 34.45], [2.17, 8.58, 32.49], [8.38, 0.32, 32.49], [1.28, 1.23, 30.45], [0.38, 7.72, 30.54], [2.2, 8.57, 28.49], [8.41, 0.26, 28.47], [1.28, 1.01, 26.56], [0.56, 7.09, 26.47], [7.5, 6.74, 36.41], [4.84, 7.66, 36.4], [6.61, 8.58, 34.5], [5.72, 5.82, 34.45], [7.49, 6.74, 32.49], [4.83, 7.66, 32.49], [6.62, 8.6, 30.5], [5.72, 5.83, 30.52], [7.52, 6.69, 28.53], [4.89, 7.75, 28.57], [6.74, 8.43, 26.66], [5.64, 5.95, 26.54]], "relaxed_positions_A": [[8.87, 1.71, 6.79], [1.48, 2.21, 7.76], [0.0, 3.41, 8.54], [1.48, 1.0, 9.13], [8.86, 9.14, 10.0], [1.48, 3.74, 10.9], [0.0, 1.45, 11.41], [1.48, 2.29, 12.32], [0.0, 3.19, 13.21], [1.48, 0.9, 13.71], [0.0, 0.0, 14.61], [1.48, 3.69, 15.51], [0.0, 1.4, 16.01], [1.48, 2.29, 16.9], [0.0, 3.19, 17.8], [1.48, 0.9, 18.3], [0.0, 0.0, 19.2], [1.48, 3.71, 20.08], [8.85, 1.42, 20.6], [1.48, 2.26, 21.42], [8.87, 3.31, 22.33], [1.43, 1.07, 22.87], [8.79, 0.02, 23.72], [1.52, 3.7, 24.58], [8.87, 6.3, 6.79], [1.48, 6.8, 7.76], [0.0, 8.0, 8.54], [1.48, 5.59, 9.13], [8.86, 4.55, 10.0], [1.48, 8.33, 10.9], [0.0, 6.04, 11.41], [1.48, 6.88, 12.32], [0.0, 7.78, 13.21], [1.48, 5.49, 13.71], [0.0, 4.59, 14.61], [1.48, 8.28, 15.51], [0.0, 5.98, 16.01], [1.48, 6.88, 16.9], [0.0, 7.78, 17.8], [1.48, 5.49, 18.3], [0.0, 4.59, 19.2], [1.48, 8.3, 20.13], [0.01, 6.0, 20.66], [1.48, 6.89, 21.52], [0.0, 7.88, 22.46], [1.52, 5.69, 23.06], [0.07, 4.52, 23.68], [1.39, 8.97, 24.93], [2.96, 1.71, 6.79], [4.43, 2.21, 7.76], [2.96, 3.41, 8.54], [4.44, 1.0, 9.13], [2.95, 9.14, 10.0], [4.44, 3.74, 10.9], [2.96, 1.45, 11.41], [4.44, 2.29, 12.32], [2.96, 3.19, 13.21], [4.44, 0.9, 13.71], [2.96, 0.0, 14.61], [4.44, 3.69, 15.51], [2.96, 1.4, 16.01], [4.44, 2.29, 16.9], [2.96, 3.19, 17.8], [4.44, 0.9, 18.3], [2.96, 0.0, 19.2], [4.44, 3.71, 20.11], [2.98, 1.42, 20.61], [4.45, 2.32, 21.49], [2.96, 3.31, 22.33], [4.38, 1.12, 23.02], [2.91, 0.03, 23.71], [4.47, 3.78, 24.7], [2.96, 6.3, 6.79], [4.43, 6.8, 7.76], [2.96, 8.0, 8.54], [4.44, 5.59, 9.13], [2.95, 4.55, 10.0], [4.44, 8.33, 10.9], [2.96, 6.04, 11.41], [4.44, 6.88, 12.32], [2.96, 7.78, 13.21], [4.44, 5.49, 13.71], [2.96, 4.59, 14.61], [4.44, 8.28, 15.51], [2.96, 5.98, 16.01], [4.44, 6.88, 16.9], [2.96, 7.78, 17.8], [4.44, 5.49, 18.3], [2.96, 4.59, 19.2], [4.43, 8.29, 20.12], [2.95, 5.99, 20.67], [4.43, 6.86, 21.51], [2.93, 7.9, 22.44], [4.47, 5.66, 23.04], [3.01, 4.47, 23.72], [4.35, 8.46, 24.69], [5.91, 1.71, 6.79], [7.39, 2.21, 7.76], [5.92, 3.41, 8.54], [7.39, 1.0, 9.13], [5.91, 9.14, 10.0], [7.39, 3.74, 10.9], [5.92, 1.45, 11.41], [7.39, 2.29, 12.32], [5.91, 3.19, 13.21], [7.39, 0.9, 13.71], [5.91, 0.0, 14.61], [7.39, 3.69, 15.51], [5.91, 1.4, 16.01], [7.39, 2.29, 16.9], [5.91, 3.19, 17.8], [7.39, 0.9, 18.3], [5.91, 0.0, 19.2], [7.38, 3.72, 20.1], [5.91, 1.41, 20.65], [7.38, 2.31, 21.48], [5.93, 3.31, 22.41], [7.36, 1.11, 23.01], [5.85, 9.12, 23.73], [7.51, 3.98, 24.79], [5.91, 6.3, 6.79], [7.39, 6.8, 7.76], [5.92, 8.0, 8.54], [7.39, 5.59, 9.13], [5.91, 4.55, 10.0], [7.39, 8.33, 10.9], [5.92, 6.04, 11.41], [7.39, 6.88, 12.32], [5.91, 7.78, 13.21], [7.39, 5.49, 13.71], [5.91, 4.59, 14.61], [7.39, 8.28, 15.51], [5.91, 5.98, 16.01], [7.39, 6.88, 16.9], [5.91, 7.78, 17.8], [7.39, 5.49, 18.3], [5.91, 4.59, 19.2], [7.4, 8.3, 20.12], [5.91, 6.0, 20.65], [7.39, 6.86, 21.5], [5.9, 7.9, 22.4], [7.41, 5.67, 22.99], [5.96, 4.56, 23.8], [7.32, 8.53, 24.74], [3.96, 4.91, 36.46], [1.3, 5.82, 36.44], [3.07, 6.75, 34.54], [2.18, 3.99, 34.5], [3.96, 4.91, 32.53], [1.29, 5.83, 32.54], [3.12, 6.82, 30.57], [2.18, 3.83, 30.52], [3.96, 4.89, 28.57], [1.32, 5.83, 28.87], [3.2, 6.81, 26.8], [1.94, 4.53, 26.61], [5.74, 1.24, 36.46], [3.08, 2.15, 36.44], [4.85, 3.08, 34.54], [3.96, 0.32, 34.5], [5.73, 1.24, 32.53], [3.07, 2.16, 32.54], [4.83, 3.08, 30.54], [3.91, 0.37, 30.54], [5.72, 1.31, 28.64], [2.99, 2.21, 28.31], [4.84, 3.22, 26.58], [4.21, 0.61, 26.5], [0.41, 3.07, 36.46], [6.62, 3.99, 36.44], [8.39, 4.91, 34.54], [7.51, 2.16, 34.5], [0.41, 3.08, 32.53], [6.62, 3.99, 32.54], [8.37, 4.84, 30.55], [7.55, 2.16, 30.55], [0.36, 3.01, 28.38], [6.6, 3.98, 28.57], [8.03, 4.86, 26.55], [7.4, 1.93, 26.51], [2.19, 8.58, 36.46], [8.4, 0.32, 36.44], [1.3, 1.24, 34.54], [0.41, 7.66, 34.5], [2.18, 8.58, 32.53], [8.39, 0.32, 32.54], [1.29, 1.23, 30.46], [0.39, 7.75, 30.58], [2.22, 8.6, 28.47], [8.41, 0.25, 28.51], [1.25, 1.02, 26.57], [0.57, 7.1, 26.53], [7.51, 6.74, 36.46], [4.85, 7.66, 36.44], [6.62, 8.58, 34.54], [5.73, 5.83, 34.5], [7.5, 6.75, 32.53], [4.84, 7.66, 32.54], [6.63, 8.61, 30.52], [5.72, 5.84, 30.55], [7.53, 6.69, 28.56], [4.91, 7.76, 28.57], [6.82, 8.42, 26.64], [5.65, 5.95, 26.53]], "largest_force_eV_per_A": 0.042}, "notes_on_the_results": {"warnings": ["The Fermi level has reached r²SCAN's own conduction band, whose carriers hold it back, so the barriers are less sure. The edges are read just behind the relaxed atoms."]}, "run_times": ["structure search with the learned potential PET-MAD and D3 (204 atoms): 346 s on 16 vCPUs (AMD EPYC).", "r²SCAN+rVV10 potentials and edges of a bulk crystal in our DFT code (6 atoms): 4 s on 16 vCPUs (AMD EPYC).", "HSE06 band edges of a bulk crystal in our DFT code (6 atoms): 6 s on 16 vCPUs (AMD EPYC).", "r²SCAN+rVV10 relaxation of a slab in our DFT code, 5 runs (60 to 204 atoms): 47 to 713 s each on 16 vCPUs (AMD EPYC).", "r²SCAN+rVV10 single point of a slab in our DFT code, 2 runs (204 atoms): 259 to 348 s each on 60 vCPUs (AMD EPYC, Intel Xeon).", "r²SCAN+rVV10 single point of a slab in our DFT code, 3 runs (60 to 144 atoms): 37 to 119 s each on 16 vCPUs (AMD EPYC)."]}